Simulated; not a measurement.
{"series": "Adsorption of Si2H6 on Si(111)", "what_changes": "how the surface is ended", "about": "These values are gathered from the members' own records, and the series may have further members that aren't given here. A pair of members is compared in the methods that have both. The methods disagree on it if two put it in opposite orders, each by more than any stated margin, and it's otherwise too close to tell if one is within that margin. Signs are counted likewise. A percentage is null where the mean size is within the margin. Agreement between methods doesn't show that they're right.", "quantities": [{"quantity": "adsorption energy, in eV", "methods_and_checks": ["Plane-wave PAW DFT, with one adsorbate in a periodic slab's cell. A learned potential proposed the poses, r²SCAN+rVV10 relaxed the best, and the other functionals took its lowest structure, which they relaxed again on metals and left as it was elsewhere, so another form may be lower in them. Each value is for the lowest structure found in which the adsorbate stays whole, counted from the clean slab and the free adsorbate, and is negative for binding. A member that reacted in every start, or in effect in its lowest structure, is missing. Reactions weren't searched for and no barrier was calculated, so a member with no remark on a lower product may be only metastable too. Members can also differ in their cell, as each one's coverage shows, and unlike surfaces in their slab's thickness and in how fully they're ended."], "members": [{"member": "Si(111), with one CH₃ on each top Si atom", "note": "0.9 per nm²; no bond to the surface; its class is unchecked against measurements", "r²SCAN+rVV10": -0.23, "rev-vdW-DF2": -0.22, "RPBE-D3": -0.22, "HSE06-D3": -0.29, "ωB97M-V": -0.29}, {"member": "Si(111), with one Cl on each top Si atom", "note": "0.9 per nm²; no bond to the surface; the search also met a lower product of a reaction, at -0.48 eV in r²SCAN+rVV10; its class is unchecked against measurements", "r²SCAN+rVV10": -0.2, "rev-vdW-DF2": -0.21, "RPBE-D3": -0.21, "HSE06-D3": -0.28, "ωB97M-V": -0.25}, {"member": "Si(111), with one H on each top Si atom", "note": "0.9 per nm²; no bond to the surface; its class is unchecked against measurements", "r²SCAN+rVV10": -0.19, "rev-vdW-DF2": -0.23, "RPBE-D3": -0.22, "HSE06-D3": -0.33, "ωB97M-V": -0.27}], "agreement": {"margin": 0.05, "all methods": {"on_each_member's_sign": {"agree": 3, "disagree": 0}, "on_each_pair's_order": {"agree": 0, "disagree": 0, "too_close_to_tell": 3}}, "rev-vdW-DF2 against r²SCAN+rVV10": {"on_each_member's_sign": {"agree": 3, "disagree": 0}, "on_each_pair's_order": {"agree": 0, "disagree": 0, "too_close_to_tell": 3}, "mean_difference": -0.0133, "mean_absolute_difference_as_percent_of_the_mean_size": 9.7, "mean_absolute_difference_in_changes_between_members_as_percent_of_their_mean_size": null}, "RPBE-D3 against r²SCAN+rVV10": {"on_each_member's_sign": {"agree": 3, "disagree": 0}, "on_each_pair's_order": {"agree": 0, "disagree": 0, "too_close_to_tell": 3}, "mean_difference": -0.01, "mean_absolute_difference_as_percent_of_the_mean_size": 8.1, "mean_absolute_difference_in_changes_between_members_as_percent_of_their_mean_size": null}, "HSE06-D3 against r²SCAN+rVV10": {"on_each_member's_sign": {"agree": 3, "disagree": 0}, "on_each_pair's_order": {"agree": 0, "disagree": 0, "too_close_to_tell": 3}, "mean_difference": -0.0933, "mean_absolute_difference_as_percent_of_the_mean_size": 45.2, "mean_absolute_difference_in_changes_between_members_as_percent_of_their_mean_size": null}, "ωB97M-V against r²SCAN+rVV10": {"on_each_member's_sign": {"agree": 3, "disagree": 0}, "on_each_pair's_order": {"agree": 0, "disagree": 0, "too_close_to_tell": 3}, "mean_difference": -0.0633, "mean_absolute_difference_as_percent_of_the_mean_size": 30.6, "mean_absolute_difference_in_changes_between_members_as_percent_of_their_mean_size": null}}}]}